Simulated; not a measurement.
{"material": "Pm-3m SrZrO₃(100) on Im-3 IrP₃(100)", "family": "junctions of semiconductors and insulators", "design": {"substrate": "IrP3", "film": "SrZrO3 Pm-3m", "fit": 1}, "method": "One abrupt interface between two stoichiometric slabs in vacuum, at 0 K, with the film strained to the substrate. Indices are on the axes of each space group's standard setting. Each crystal was relaxed beforehand in r²SCAN+rVV10 in VASP. The learned potential PET-MAD ranked its faces and endings, and with D3 chose the arrangement, and but for magnetic metals and some other magnets set the film's thinning and inner displacements and each slab's far face, which DFT holds as they are. r²SCAN+rVV10 in our DFT code (PAW, 480 eV, dipole correction) relaxed up to 6 Å on each side of the interface, and the same atoms of each slab alone, for up to three pairs of endings. The values are those of the pair with the highest work of separation less the cost of its two cuts, which is the potential's less what the bare slabs gain in DFT. Band edges are those of the unstrained bulk crystals in HSE06, plus any spin–orbit shift from r²SCAN in VASP, lined up by the atoms' potentials in each slab's middle, and followed to the interface along any field there.", "check_against_measurements": {"summary": "The valence offsets were compared with published measurements on 103 pairs, whatever face was measured, and the conduction offsets on 40, many of them derived from measured gaps. They were 0.91 and 0.93 eV off (root mean square). Half of the valence offsets were within 0.38 eV, but 19 missed by over 1 eV, and the worst by 3.9 eV. Sorted afterwards, those with a face that is said to be made neutral by a partly filled plane, or with a warning of a field, did no better than predicting no change, and those with a gap of over 6 eV were about 1.2 eV off. The work and the dipole are unchecked. About a fifth of the library was added after this comparison: most of its magnets, ordered alloys and semimetals, every crystal of over 24 atoms, and those with Pr, Nd or a noble gas.", "properties": {"valence offset": {"bar": "missed, with a mean error in a change of 0.92 eV, against a bar of 0.35 and 1.76 for predicting no change", "least_change_taken_as_resolved": "0.95 eV"}, "conduction offset": {"bar": "missed, with a mean error in a change of 0.70 eV, against a bar of 0.35 and 1.42 for predicting no change", "least_change_taken_as_resolved": "0.95 eV"}}}, "warnings": ["Nothing tests how far the two crystals would react in time, or whether this interface could be grown. Other faces, endings or oxygen contents can give very different values."], "caution": "Some of these results are doubtful; see the notes after them.", "substrate": {"formula": "IrP3", "space_group": "Im-3", "lattice_lengths_A": [8.019, 8.019, 8.019], "face": "(100)", "cells_in_the_ending": 1, "outer_planes_before_relaxing": "P₂, P₄ at 1.1 Å, Ir₄ at 2.0 Å, P₄ at 2.9 Å (the cut goes through a plane of P₄, and leaves it partly filled, with P₂)", "on_the_relaxed_bare_face": "each element's outermost atom lies at a depth of 0.0 Å for P and 1.4 Å for Ir", "hse06_gap_eV": 0.7, "r2scan_rvv10_gap_without_spin_orbit_coupling_eV": 0.28, "spin_orbit_coupling_included": true, "bare_ionisation_energy_eV": 4.96, "bare_electron_affinity_eV": 4.26}, "film": {"formula": "SrZrO3", "space_group": "Pm-3m", "lattice_lengths_A": [4.14, 4.14, 4.14], "face": "(100)", "cells_in_the_ending": 1, "outer_planes_before_relaxing": "ZrO₂, SrO at 2.1 Å", "on_the_relaxed_bare_face": "each element's outermost atom lies at a depth of 0.0 Å for O, 0.1 Å for Zr and 2.0 Å for Sr", "note": "The lattice lengths are the unstrained crystal's, and the bare levels the strained film's.", "hse06_gap_eV": 4.85, "r2scan_rvv10_gap_without_spin_orbit_coupling_eV": 3.9, "spin_orbit_coupling_included": true, "bare_ionisation_energy_eV": 5.84, "bare_electron_affinity_eV": 0.99}, "fit": "4 cells of SrZrO₃(100) on 1 of IrP₃(100), with [001] along [001], in 64.3 Å² and 196 atoms; the film is strained by −3.1% and −3.1% in the plane and +1.7% along its normal", "values": {"valence_offset_eV": -2.31, "conduction_offset_eV": 1.84, "work_of_separation_J_per_m2": 1.2, "shortest_distance_across_A": 1.6, "interface_dipole_eV": -1.43, "alignment": "straddling (type I), with the lower conduction edge in IrP₃ and the higher valence edge in IrP₃"}, "standard_errors": {"work_of_separation_J_per_m2": 0.02, "valence_offset_eV": 0.22, "conduction_offset_eV": 0.22, "interface_dipole_eV": 0.71}, "definitions": {"valence_offset_eV": "The film's valence edge less the substrate's.", "conduction_offset_eV": "The film's conduction edge less the substrate's.", "work_of_separation_J_per_m2": "The energy to part the interface into two relaxed slabs, with the film still strained.", "shortest_distance_across_A": "The shortest distance between an atom of the substrate and one of the film.", "interface_dipole_eV": "How far joining raises the film's levels against the substrate's, from where a common vacuum level puts them.", "standard_errors": "Rough allowances for tied endings, a field in a slab, charge in r²SCAN's bands or a semimetal's gap on the k-mesh. They aren't statistical, and leave out the method's own error."}, "search": ["the learned potential PET-MAD, with D3's dispersion, relaxed 32 placings of 2 pairs of endings, and has a work of separation of 1.15 J/m² for this one", "IrP₃ ends, before relaxing and in one cell of its face, in P₂, P₄ at 1.1 Å, Ir₄ at 2.0 Å, P₄ at 2.9 Å (the cut goes through a plane of P₄, and leaves it partly filled, with P₂)", "SrZrO₃ ends, before relaxing and in one cell of its face, in ZrO₂, SrO at 2.1 Å"], "other_endings": ["in the same DFT with SrZrO₃ ending in SrO, ZrO₂ at 2.1 Å, which ranks 0.01 J/m² behind: valence offset −2.75 eV, conduction offset +1.41 eV, dipole −2.85 eV and work of separation 1.16 J/m², with a bare ionisation energy of 4.85 eV for SrZrO₃ and O–P nearest across (its joined cell's furthest atom, of P, moved 1.25 Å; less sure, for next to no gap in the joined cell, states deep in a bare slab's gap, a rearranged joined cell and a rearranged bare slab)", "another pair of endings ties with the first, in this ranking or in the potential's alone, so its values could have come first"], "bonding": "shortest distance across 1.60 Å (O–P, the film's atom first); contacts within 1.17 times their covalent radii and 0.7 Å of both atoms' shortest: O–P 1.6 per nm² at 1.60 Å, Zr–P 3.1 per nm² at 2.96–2.97 Å, Zr–Ir 6.2 per nm² at 3.55 Å", "structure": {"cell_A": [[8.019, 0.0, 0.0], [0.0, 8.019, 0.0], [0.0, 0.0, 57.6]], "symbols": "P P P P P P Ir Ir Ir Ir P P P P P P P P P P P P Ir Ir Ir Ir P P P P P P P P P P P P Ir Ir Ir Ir P P P P P P P P P P P P Ir Ir Ir Ir P P P P P P P P P P P P Ir Ir Ir Ir P P P P P P P P P P P P Ir Ir Ir Ir P P P P P P Sr O Zr O O Sr O Zr O O Sr O Zr O O Sr O Zr O O Sr O Zr O O Sr O Zr O O Sr O Zr O O Sr O Zr O O Sr O Zr O O Sr O Zr O O Sr O Zr O O Sr O Zr O O Sr O Zr O O Sr O Zr O O Sr O Zr O O Sr O Zr O O Sr O Zr O O Sr O Zr O O Sr O Zr O O Sr O Zr O O", "substrate_atoms": 96, "positions_from_the_learned_potential_A": [[8.01, 2.87, 6.92], [8.02, 5.14, 6.92], [2.93, 0.0, 7.59], [5.08, 0.0, 7.59], [4.0, 5.03, 7.84], [4.0, 2.99, 7.84], [1.95, 6.0, 8.36], [6.06, 2.01, 8.36], [6.06, 6.01, 8.36], [1.95, 2.02, 8.36], [8.02, 6.93, 9.19], [8.02, 1.09, 9.19], [1.13, 4.01, 9.23], [6.88, 4.01, 9.23], [2.89, 6.84, 10.3], [5.13, 1.18, 10.3], [5.13, 6.84, 10.3], [2.88, 1.18, 10.3], [6.85, 4.01, 11.45], [1.17, 4.01, 11.45], [0.0, 1.12, 11.52], [0.0, 6.91, 11.52], [6.01, 2.0, 12.32], [2.0, 6.01, 12.32], [2.0, 2.0, 12.32], [6.01, 6.01, 12.32], [4.01, 2.89, 13.16], [4.01, 5.12, 13.16], [5.18, 0.0, 13.21], [2.84, 0.0, 13.21], [6.9, 2.84, 14.33], [1.12, 5.18, 14.33], [1.12, 2.84, 14.33], [6.9, 5.18, 14.33], [2.84, 0.0, 15.44], [5.18, 0.0, 15.44], [4.01, 5.12, 15.5], [4.01, 2.89, 15.5], [2.0, 6.01, 16.33], [6.01, 2.0, 16.33], [6.01, 6.01, 16.33], [2.0, 2.0, 16.33], [0.0, 6.9, 17.17], [0.0, 1.12, 17.17], [1.17, 4.01, 17.22], [6.85, 4.01, 17.22], [2.89, 6.85, 18.34], [5.12, 1.17, 18.34], [5.12, 6.85, 18.34], [2.89, 1.17, 18.34], [6.85, 4.01, 19.45], [1.17, 4.01, 19.45], [0.0, 1.12, 19.51], [0.0, 6.9, 19.51], [6.01, 2.0, 20.34], [2.0, 6.01, 20.34], [2.0, 2.0, 20.34], [6.01, 6.01, 20.34], [4.01, 2.89, 21.18], [4.01, 5.12, 21.18], [5.18, 0.0, 21.23], [2.84, 0.0, 21.23], [6.9, 2.84, 22.35], [1.12, 5.18, 22.35], [1.12, 2.84, 22.35], [6.9, 5.18, 22.35], [2.84, 0.0, 23.46], [5.18, 0.0, 23.46], [4.01, 5.12, 23.52], [4.01, 2.89, 23.52], [2.0, 6.01, 24.35], [6.01, 2.0, 24.35], [6.01, 6.01, 24.35], [2.0, 2.0, 24.35], [8.02, 6.91, 25.13], [0.0, 1.11, 25.14], [1.18, 4.01, 25.2], [6.84, 4.01, 25.2], [2.89, 6.83, 26.4], [5.12, 1.17, 26.38], [5.12, 6.83, 26.39], [2.89, 1.17, 26.38], [6.85, 3.99, 27.4], [1.17, 3.99, 27.4], [8.02, 1.08, 27.46], [8.02, 6.93, 27.45], [6.08, 2.0, 28.34], [1.92, 5.99, 28.36], [1.94, 2.01, 28.34], [6.09, 5.99, 28.35], [4.01, 2.97, 28.91], [4.01, 5.03, 28.99], [5.09, 8.0, 29.19], [2.92, 8.0, 29.2], [8.01, 5.16, 29.68], [8.02, 2.85, 29.75], [8.01, 4.2, 50.43], [1.98, 2.18, 50.68], [1.99, 2.19, 48.61], [1.97, 4.19, 48.56], [8.0, 2.17, 48.56], [8.01, 4.19, 46.42], [1.99, 2.19, 46.46], [1.99, 2.19, 44.37], [1.99, 4.2, 44.37], [8.01, 2.19, 44.37], [8.01, 4.2, 42.27], [1.99, 2.19, 42.27], [1.99, 2.19, 40.16], [1.99, 4.2, 40.16], [8.01, 2.19, 40.16], [8.01, 4.2, 38.06], [1.99, 2.19, 38.06], [2.01, 2.2, 35.96], [1.47, 4.2, 36.0], [8.01, 1.71, 35.95], [8.01, 4.22, 33.89], [2.25, 2.19, 33.92], [1.94, 2.16, 31.83], [2.11, 4.19, 31.97], [8.01, 2.27, 32.55], [4.0, 4.2, 50.43], [5.99, 2.18, 50.68], [6.0, 2.19, 48.61], [5.98, 4.19, 48.56], [3.99, 2.17, 48.56], [4.0, 4.19, 46.42], [6.0, 2.19, 46.46], [6.0, 2.19, 44.37], [6.0, 4.2, 44.37], [4.0, 2.19, 44.37], [4.0, 4.2, 42.27], [6.0, 2.19, 42.27], [6.0, 2.19, 40.16], [6.0, 4.2, 40.16], [4.0, 2.19, 40.16], [4.0, 4.2, 38.06], [6.0, 2.19, 38.06], [5.98, 2.2, 35.96], [6.52, 4.2, 35.99], [4.0, 2.73, 36.1], [4.0, 4.07, 33.76], [5.75, 2.17, 33.92], [6.06, 2.15, 31.84], [5.91, 4.19, 31.98], [4.0, 1.96, 31.86], [8.01, 0.19, 50.43], [1.98, 6.19, 50.68], [1.99, 6.2, 48.61], [1.97, 0.18, 48.56], [8.0, 6.18, 48.56], [8.01, 0.18, 46.42], [1.99, 6.2, 46.46], [1.99, 6.2, 44.37], [1.99, 0.19, 44.37], [8.01, 6.2, 44.37], [8.01, 0.19, 42.27], [1.99, 6.2, 42.27], [1.99, 6.2, 40.16], [1.99, 0.19, 40.16], [8.01, 6.2, 40.16], [8.01, 0.19, 38.06], [1.99, 6.2, 38.06], [1.98, 6.2, 35.94], [2.5, 0.18, 35.97], [8.01, 6.73, 36.08], [8.01, 0.2, 33.91], [1.68, 6.17, 33.82], [2.09, 6.22, 31.81], [1.67, 0.14, 32.03], [8.02, 5.78, 31.16], [4.0, 0.19, 50.43], [5.99, 6.19, 50.68], [6.0, 6.2, 48.61], [5.98, 0.18, 48.56], [3.99, 6.18, 48.56], [4.0, 0.18, 46.42], [6.0, 6.2, 46.46], [6.0, 6.2, 44.37], [6.0, 0.19, 44.37], [4.0, 6.2, 44.37], [4.0, 0.19, 42.27], [6.0, 6.2, 42.27], [6.0, 6.2, 40.16], [6.0, 0.19, 40.16], [4.0, 6.2, 40.16], [4.0, 0.19, 38.06], [6.0, 6.2, 38.06], [6.02, 6.2, 35.94], [5.49, 0.17, 35.98], [4.0, 5.7, 35.81], [3.99, 0.3, 33.86], [6.33, 6.18, 33.82], [5.91, 6.21, 31.81], [6.35, 0.13, 31.99], [4.0, 6.36, 32.27]], "relaxed_positions_A": [[8.01, 2.87, 6.92], [8.02, 5.14, 6.92], [2.93, 0.0, 7.59], [5.08, 0.0, 7.59], [4.0, 5.03, 7.84], [4.0, 2.99, 7.84], [1.95, 6.0, 8.36], [6.06, 2.01, 8.36], [6.06, 6.01, 8.36], [1.95, 2.02, 8.36], [8.02, 6.93, 9.19], [8.02, 1.09, 9.19], [1.13, 4.01, 9.23], [6.88, 4.01, 9.23], [2.89, 6.84, 10.3], [5.13, 1.18, 10.3], [5.13, 6.84, 10.3], [2.88, 1.18, 10.3], [6.85, 4.01, 11.45], [1.17, 4.01, 11.45], [0.0, 1.12, 11.52], [0.0, 6.91, 11.52], [6.01, 2.0, 12.32], [2.0, 6.01, 12.32], [2.0, 2.0, 12.32], [6.01, 6.01, 12.32], [4.01, 2.89, 13.16], [4.01, 5.12, 13.16], [5.18, 0.0, 13.21], [2.84, 0.0, 13.21], [6.9, 2.84, 14.33], [1.12, 5.18, 14.33], [1.12, 2.84, 14.33], [6.9, 5.18, 14.33], [2.84, 0.0, 15.44], [5.18, 0.0, 15.44], [4.01, 5.12, 15.5], [4.01, 2.89, 15.5], [2.0, 6.01, 16.33], [6.01, 2.0, 16.33], [6.01, 6.01, 16.33], [2.0, 2.0, 16.33], [0.0, 6.9, 17.17], [0.0, 1.12, 17.17], [1.17, 4.01, 17.22], [6.85, 4.01, 17.22], [2.89, 6.85, 18.34], [5.12, 1.17, 18.34], [5.12, 6.85, 18.34], [2.89, 1.17, 18.34], [6.85, 4.01, 19.45], [1.17, 4.01, 19.45], [0.0, 1.12, 19.51], [0.0, 6.9, 19.51], [6.01, 2.0, 20.34], [2.0, 6.01, 20.34], [2.0, 2.0, 20.34], [6.01, 6.01, 20.34], [4.01, 2.89, 21.18], [4.01, 5.12, 21.18], [5.18, 0.0, 21.23], [2.84, 0.0, 21.23], [6.9, 2.84, 22.35], [1.12, 5.18, 22.35], [1.12, 2.84, 22.35], [6.9, 5.18, 22.35], [2.84, 0.0, 23.46], [5.18, 0.0, 23.46], [4.01, 5.12, 23.52], [4.01, 2.89, 23.52], [2.0, 6.01, 24.35], [6.01, 2.0, 24.35], [6.01, 6.01, 24.35], [2.0, 2.0, 24.35], [8.02, 6.91, 25.15], [0.0, 1.11, 25.16], [1.17, 4.01, 25.22], [6.85, 4.01, 25.22], [2.89, 6.85, 26.38], [5.13, 1.17, 26.38], [5.12, 6.85, 26.38], [2.89, 1.17, 26.38], [6.87, 4.0, 27.44], [1.15, 4.0, 27.44], [8.02, 1.11, 27.48], [8.02, 6.94, 27.47], [6.07, 2.02, 28.35], [1.92, 6.0, 28.37], [1.94, 2.02, 28.35], [6.1, 6.0, 28.37], [4.01, 3.0, 28.92], [4.01, 5.03, 28.94], [5.07, 8.03, 29.16], [2.95, 8.03, 29.16], [8.02, 5.19, 29.73], [8.02, 2.86, 29.8], [8.01, 4.16, 50.49], [1.99, 2.14, 50.75], [1.99, 2.15, 48.68], [1.97, 4.15, 48.62], [8.0, 2.14, 48.63], [8.01, 4.16, 46.49], [2.0, 2.15, 46.53], [2.0, 2.15, 44.44], [2.0, 4.16, 44.44], [8.01, 2.15, 44.44], [8.01, 4.16, 42.33], [2.0, 2.15, 42.33], [2.0, 2.15, 40.23], [2.0, 4.16, 40.23], [8.01, 2.15, 40.23], [8.01, 4.16, 38.12], [2.0, 2.15, 38.12], [2.02, 2.15, 36.04], [1.5, 4.16, 36.05], [8.01, 1.69, 36.0], [8.01, 4.15, 33.98], [2.25, 2.11, 33.97], [1.94, 2.11, 31.9], [2.12, 4.14, 32.01], [8.01, 2.22, 32.63], [4.0, 4.16, 50.49], [6.0, 2.14, 50.75], [6.0, 2.15, 48.68], [5.98, 4.15, 48.62], [3.99, 2.14, 48.63], [4.0, 4.16, 46.49], [6.01, 2.15, 46.53], [6.01, 2.15, 44.44], [6.01, 4.16, 44.44], [4.0, 2.15, 44.44], [4.0, 4.16, 42.33], [6.01, 2.15, 42.33], [6.01, 2.15, 40.23], [6.01, 4.16, 40.23], [4.0, 2.15, 40.23], [4.0, 4.16, 38.12], [6.01, 2.15, 38.12], [5.99, 2.15, 36.04], [6.51, 4.16, 36.04], [4.0, 2.69, 36.15], [4.01, 4.01, 33.84], [5.76, 2.1, 33.97], [6.06, 2.11, 31.9], [5.9, 4.14, 32.01], [4.01, 1.89, 31.92], [8.01, 0.15, 50.49], [1.99, 6.15, 50.75], [1.99, 6.16, 48.68], [1.97, 0.14, 48.62], [8.0, 6.15, 48.63], [8.01, 0.15, 46.49], [2.0, 6.16, 46.53], [2.0, 6.16, 44.44], [2.0, 0.15, 44.44], [8.01, 6.16, 44.44], [8.01, 0.15, 42.33], [2.0, 6.16, 42.33], [2.0, 6.16, 40.23], [2.0, 0.15, 40.23], [8.01, 6.16, 40.23], [8.01, 0.15, 38.12], [2.0, 6.16, 38.12], [1.98, 6.16, 36.03], [2.5, 0.14, 36.04], [8.01, 6.68, 36.14], [8.01, 0.17, 33.95], [1.66, 6.15, 33.88], [2.07, 6.16, 31.91], [1.64, 0.09, 31.94], [8.02, 5.73, 31.23], [4.0, 0.15, 50.49], [6.0, 6.15, 50.75], [6.0, 6.16, 48.68], [5.98, 0.14, 48.62], [3.99, 6.15, 48.63], [4.0, 0.15, 46.49], [6.01, 6.16, 46.53], [6.01, 6.16, 44.44], [6.01, 0.15, 44.44], [4.0, 6.16, 44.44], [4.0, 0.15, 42.33], [6.01, 6.16, 42.33], [6.01, 6.16, 40.23], [6.01, 0.15, 40.23], [4.0, 6.16, 40.23], [4.0, 0.15, 38.12], [6.01, 6.16, 38.12], [6.02, 6.16, 36.03], [5.5, 0.13, 36.04], [4.0, 5.69, 35.84], [4.0, 0.25, 33.95], [6.34, 6.16, 33.88], [5.94, 6.16, 31.91], [6.38, 0.09, 31.93], [4.01, 6.33, 32.3]], "largest_force_eV_per_A": 0.07}, "notes_on_the_results": {"warnings": ["Alone, the slab of IrP₃ has states deep in its gap, as a face that isn't fully reconstructed does. Its bare levels, the dipole and the work may therefore be far from a real surface's, and so may the line-up where the crystals hardly bond.", "In the slab of SrZrO₃, the elements' potentials have shifted from the bulk's by amounts that differ by 0.53 eV, and their mean places its edges.", "The joined cell has next to no gap in r²SCAN, so the offsets depend on how the states there are filled.", "The joined cell has rearranged, moving an atom of P in IrP₃ by 1.3 Å, and another search could end elsewhere.", "Alone, the slab of IrP₃ has rearranged, moving an atom of P by 1.3 Å, much as in the joined cell. Its bare levels are that slab's, and the work is measured against it."]}, "run_times": ["structure search with the learned potential PET-MAD and D3 (196 atoms): 759 s on 16 vCPUs (AMD EPYC).", "r²SCAN+rVV10 potentials and edges of a bulk crystal in our DFT code, 2 runs (5 to 16 atoms): 4 to 5 s each on 16 vCPUs (AMD EPYC).", "HSE06 band edges of a bulk crystal in our DFT code, 2 runs (5 to 16 atoms): 7 to 12 s each on 16 vCPUs (AMD EPYC).", "r²SCAN+rVV10 relaxation of a slab in our DFT code, 5 runs (96 to 196 atoms): 71 to 980 s each on 16 vCPUs (AMD EPYC, Intel Xeon).", "r²SCAN+rVV10 single point of a slab in our DFT code, 2 runs (196 atoms): 268 to 459 s each on 60 vCPUs (Intel Xeon).", "r²SCAN+rVV10 single point of a slab in our DFT code, 3 runs (96 to 100 atoms): 86 to 191 s each on 16 vCPUs (AMD EPYC, Intel Xeon)."]}